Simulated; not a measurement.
{"formula": "Sc5Sn3Se", "space_group": "P6_3/mcm", "property": "Bader charges", "method": {"name": "r²SCAN, with Bader's analysis of the density", "program": "our DFT code", "known_error": "In our tests on over 100 crystals, our DFT code's and VASP's mean charges of an element differed by 0.01 e in the median, and by about 0.3 e at most, in perchlorates, where our DFT code's match a calculation with all the electrons."}, "notes": ["Sites are numbered by element in the order of the structure's list, and are given only where an element's atoms differ by 0.05 e or more.", "A Bader charge is not an oxidation state: in a salt it's usually smaller, and in an alloy it also counts how the atoms share the space.", "Our own script averages the atoms' charges, and gives any maximum of the density on a bond between two like atoms of a non-metal or metalloid to those atoms.", "Electrons between the atoms, as in an electride, count as an atom's unless the density has a maximum there.", "The values leave out spin–orbit coupling."], "structure": {"cell": {"a": 8.566, "c": 6.342}, "sites": [["Sc", "4d", "1/3", "2/3", 0], ["Sc", "6g", 0.2517, 0, 0.25], ["Sn", "6g", 0.6012, 0, 0.25], ["Se", "2b", 0, 0, 0]], "relaxed_in": "r²SCAN", "starting_structure": "a guess, made by putting other elements into another crystal's structure, and relaxing or resizing it with learned potentials"}, "values": {"mean_charges_e": {"Sc": 1.47, "Sn": -1.97, "Se": -1.44}, "charges_of_unlike_sites_e": {"Sc1": 1.4, "Sc2": 1.52}, "mean_basin_volumes_Å3": {"Sc": 12.7, "Sn": 37.7, "Se": 24.9}}, "ground_state": {"method": "r²SCAN", "program": "our DFT code", "energy_above_hull_meV_per_atom": 0, "magnetic_order": "none"}, "run_times": {"this_property": ["Our DFT code, r²SCAN single point with Bader charges (18 atoms, 288 k-points, spin-polarised): 82 s on 16 vCPUs (AMD EPYC)."]}}